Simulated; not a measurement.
{"formula": "Fr2PdTe2", "space_group": "Immm", "property": "orbital make-up of the electronic states", "method": {"name": "r²SCAN+rVV10, with Löwdin's projections of the states", "program": "our DFT code", "known_error": "In our tests on 61 crystals, our DFT code and VASP agreed within 0.05 eV on a centre and 1 point on a share nine times in ten, but another choice of orbitals often changes a share by 10 to 60% of itself, and typically moves a centre by 0.1 eV, or by 0.3 for an early metal's d and 0.7 for a metal's p."}, "notes": ["Our DFT code projects the states on free atoms' orbitals, made orthogonal by Löwdin's method, and our own script averages over energy, so counts and shares are approximate.", "A shell's centre is the mean energy of the middle 80% of its filled states, over all its element's atoms, and its marks are the means around their 10% and 90% points. Its count includes its share of the bonds, so a formally empty shell has one too.", "Energies are from the valence-band top, and states are counted down to −12 eV, or −17 for Te 5s and Te 5p. A shell may have gaps between its marks, so its centre is a mean and needn't be a level. Weight in a distant band can pull a mark far out, and the centre too.", "The shares of the highest filled and the lowest empty state are means over any states that are degenerate with them. Those within 0.3 eV can differ, since a flatter band nearby can outweigh that state.", "The rest of the states lies in shells that aren't named, such as most elements' outer s, or in no orbital, as between the atoms. Most metals' empty p shells aren't projected on, so their neighbours' counts and shares take in part of that weight.", "These states are calculated without spin–orbit coupling, which would split Te 5p.", "The remaining notes are on the crystal's structure and ground state.", "Nearly all the compounds of Fr from which the hull is built are copies of like elements' compounds, so a missing competing phase is likelier than usual.", "Without spin–orbit coupling, a narrow gap in r²SCAN+rVV10 of a compound of Sb, Te, Hg or Tl can be too wide as well as too narrow."], "values": {"filled_shells": {"Pd 4d": {"electrons_per_atom": 9.3, "centre_eV": -2.33, "lower_mark_eV": -3.9, "upper_mark_eV": -1.0}, "Te 5s": {"electrons_per_atom": 1.8, "centre_eV": -10.67, "lower_mark_eV": -11.4, "upper_mark_eV": -8.2}, "Te 5p": {"electrons_per_atom": 4.8, "centre_eV": -1.94, "lower_mark_eV": -4.1, "upper_mark_eV": -0.5}}, "shares_within_0.3_eV_of_the_valence_band_top_percent": {"Te 5p": 74, "Pd 4d": 20, "the rest": 6}, "shares_within_0.3_eV_of_the_conduction_band_bottom_percent": {"Te 5p": 52, "Pd 4d": 26, "Te 5s": 7, "the rest": 15}, "shares_of_the_highest_filled_state_percent": {"Te 5p": 75, "Pd 4d": 21, "the rest": 4}, "shares_of_the_lowest_empty_state_percent": {"Te 5p": 46, "Pd 4d": 28, "Te 5s": 9, "the rest": 18}}, "structure": {"cell": {"a": 4.092, "b": 8.4, "c": 11.405}, "sites": [["Fr", "4i", 0, 0, 0.3044], ["Pd", "2b", 0, 0.5, 0.5], ["Te", "4g", 0, 0.2044, 0]], "relaxed_in": "r²SCAN+rVV10", "starting_structure": "a guess, made by putting other elements into another crystal's structure, with its cell estimated from like compounds, by learned potentials and a fit to DFT's volumes"}, "ground_state": {"method": "r²SCAN+rVV10", "program": "our DFT code", "energy_above_hull_meV_per_atom": 0, "magnetic_order": "none"}, "run_times": {"this_property": ["Our DFT code, r²SCAN+rVV10 single point with density of states (5 atoms, 8×8×8 k-mesh, 15×15×15 k-mesh for the density of states): 49 s on 16 vCPUs (Intel Xeon)."]}}